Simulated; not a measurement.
{"series": "The 180° wall on (10-10), the zigzag inversion boundary IDB*, in AlN alloyed with B, in arrangement 2", "what_changes": "the share of its Al that is replaced", "about": "These values are gathered from the members' own records, and the series may have further members that aren't given here. A pair of members is compared in the methods that have both. The methods disagree on it if two put it in opposite orders, each by more than any stated margin, and it's otherwise too close to tell if one is within that margin. Signs are counted likewise. A percentage is null where the mean size is within the margin. Agreement between methods doesn't show that they're right.", "quantities": [{"quantity": "the wall's energy, in mJ/m²", "methods_and_checks": ["Plane-wave PAW DFT at 0 K in the DFT code. The structures are r²SCAN+rVV10's, and the other methods are single points on those, scaled to their own lattices. No directly measured wall energy was found to check these against."], "members": [{"member": "4.6%", "r²SCAN+rVV10": 242.0, "r²SCAN": 229.0, "PBEsol": 241.0, "LDA": 255.0, "HSE06": 233.0}, {"member": "8.3%", "r²SCAN+rVV10": 243.0, "r²SCAN": 230.0, "PBEsol": 240.0, "LDA": 254.0, "HSE06": 233.0}, {"member": "13.0%", "r²SCAN+rVV10": 232.0, "r²SCAN": 219.0, "PBEsol": 226.0, "LDA": 240.0, "HSE06": 220.0}, {"member": "16.7%", "r²SCAN+rVV10": 231.0, "r²SCAN": 219.0, "PBEsol": 224.0, "LDA": 239.0, "HSE06": 219.0}, {"member": "20.4%", "r²SCAN+rVV10": 214.0, "r²SCAN": 201.0, "PBEsol": 210.0, "LDA": 226.0, "HSE06": 201.0}], "agreement": {"margin": 10.0, "all methods": {"on_each_member's_sign": {"agree": 5, "disagree": 0}, "on_each_pair's_order": {"agree": 6, "disagree": 0, "too_close_to_tell": 4}}, "r²SCAN against r²SCAN+rVV10": {"on_each_member's_sign": {"agree": 5, "disagree": 0}, "on_each_pair's_order": {"agree": 6, "disagree": 0, "too_close_to_tell": 4}, "mean_difference": -12.8, "mean_absolute_difference_as_percent_of_the_mean_size": 5.5, "mean_absolute_difference_in_changes_between_members_as_percent_of_their_mean_size": 2.9}, "PBEsol against r²SCAN+rVV10": {"on_each_member's_sign": {"agree": 5, "disagree": 0}, "on_each_pair's_order": {"agree": 7, "disagree": 0, "too_close_to_tell": 3}, "mean_difference": -4.2, "mean_absolute_difference_as_percent_of_the_mean_size": 1.8, "mean_absolute_difference_in_changes_between_members_as_percent_of_their_mean_size": 21.7}, "LDA against r²SCAN+rVV10": {"on_each_member's_sign": {"agree": 5, "disagree": 0}, "on_each_pair's_order": {"agree": 7, "disagree": 0, "too_close_to_tell": 3}, "mean_difference": 10.4, "mean_absolute_difference_as_percent_of_the_mean_size": 4.5, "mean_absolute_difference_in_changes_between_members_as_percent_of_their_mean_size": 20.3}, "HSE06 against r²SCAN+rVV10": {"on_each_member's_sign": {"agree": 5, "disagree": 0}, "on_each_pair's_order": {"agree": 7, "disagree": 0, "too_close_to_tell": 3}, "mean_difference": -11.2, "mean_absolute_difference_as_percent_of_the_mean_size": 4.8, "mean_absolute_difference_in_changes_between_members_as_percent_of_their_mean_size": 14.5}}}, {"quantity": "the mean barrier to one step of the wall, in mJ/m²", "methods_and_checks": ["Plane-wave PAW DFT at 0 K in the DFT code. The structures are r²SCAN+rVV10's, and the other methods are single points on those, scaled to their own lattices. These barriers are for a periodic cell, and none has been checked against a measurement. In AlN eight defects' effects on one changed by 100% of their mean size, on average, in a cell of twice the area. The wall was held flat, so that all the rows of atoms in one plane reverse together. A wall that moves row by row meets lower barriers."], "members": [{"member": "4.6%", "r²SCAN+rVV10": 517.0, "r²SCAN": 516.0, "PBEsol": 474.0, "LDA": 500.0, "HSE06": 510.0}, {"member": "8.3%", "r²SCAN+rVV10": 484.0, "r²SCAN": 480.0, "PBEsol": 448.0, "LDA": 473.0, "HSE06": 477.0}, {"member": "13.0%", "note": "Band 1 may rise 0.40 eV (16% of its height) higher between two of its images.", "r²SCAN+rVV10": 432.0, "r²SCAN": 427.0, "PBEsol": 410.0, "LDA": 435.0, "HSE06": 431.0}, {"member": "16.7%", "r²SCAN+rVV10": 495.0, "r²SCAN": 492.0, "PBEsol": 474.0, "LDA": 502.0, "HSE06": 502.0}, {"member": "20.4%", "r²SCAN+rVV10": 490.0, "r²SCAN": 486.0, "PBEsol": 477.0, "LDA": 507.0, "HSE06": 504.0}], "agreement": {"margin": 10.0, "all methods": {"on_each_member's_sign": {"agree": 5, "disagree": 0}, "on_each_pair's_order": {"agree": 6, "disagree": 0, "too_close_to_tell": 4}}, "r²SCAN against r²SCAN+rVV10": {"on_each_member's_sign": {"agree": 5, "disagree": 0}, "on_each_pair's_order": {"agree": 8, "disagree": 0, "too_close_to_tell": 2}, "mean_difference": -3.4, "mean_absolute_difference_as_percent_of_the_mean_size": 0.7, "mean_absolute_difference_in_changes_between_members_as_percent_of_their_mean_size": 5.0}, "PBEsol against r²SCAN+rVV10": {"on_each_member's_sign": {"agree": 5, "disagree": 0}, "on_each_pair's_order": {"agree": 6, "disagree": 0, "too_close_to_tell": 4}, "mean_difference": -27.0, "mean_absolute_difference_as_percent_of_the_mean_size": 5.6, "mean_absolute_difference_in_changes_between_members_as_percent_of_their_mean_size": 41.4}, "LDA against r²SCAN+rVV10": {"on_each_member's_sign": {"agree": 5, "disagree": 0}, "on_each_pair's_order": {"agree": 6, "disagree": 0, "too_close_to_tell": 4}, "mean_difference": -0.2, "mean_absolute_difference_as_percent_of_the_mean_size": 2.3, "mean_absolute_difference_in_changes_between_members_as_percent_of_their_mean_size": 47.5}, "HSE06 against r²SCAN+rVV10": {"on_each_member's_sign": {"agree": 5, "disagree": 0}, "on_each_pair's_order": {"agree": 6, "disagree": 0, "too_close_to_tell": 4}, "mean_difference": 1.2, "mean_absolute_difference_as_percent_of_the_mean_size": 1.5, "mean_absolute_difference_in_changes_between_members_as_percent_of_their_mean_size": 30.9}}}]}